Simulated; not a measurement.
{"material": "amorphous Si₁₀Ge₈Ga₇Te₇₅", "family": "chalcogenide glasses", "design": {"Ge": 8, "As": 0, "Sb": 0, "Si": 10, "Ga": 7, "chalcogens": {"Te": 100}}, "nominal_atomic_percent": {"Si": 10, "Ge": 8, "Ga": 7, "Te": 75.0}, "method": "One small cell of this glass, which a learned potential quenched from the melt. r²SCAN-D3 in the DFT code relaxed the atoms without spin, in a cell whose volume the potential had set, and HSE06 was run on the result. A gap lies between a cell's highest filled and lowest empty levels at Γ. The gap without tail states leaves about four orbitals per hundred atoms out of each band. The formation energy is from the elements' crystals, with no correction. The quench is many orders of magnitude faster than any real melt's, and the glass has no hydrogen or pores, so a deposited film may be denser or lighter. This composition may crystallise or unmix when it is really melted. In tests r²SCAN-D3 lowered the potential's resting cells by 20 to 75 meV/atom, so the potential's structures are approximate.", "check_against_measurements": "None of these values has been checked against measurements.", "atoms_in_the_cell": {"Ga": 6, "Ge": 6, "Si": 8, "Te": 60}, "shows_crystalline_order": false, "formation_energy_ev_per_atom": -0.012, "r2scan_gap_ev": 0.239, "r2scan_gap_without_tail_states_ev": 1.059, "hse06_gap_ev": 0.342, "hse06_gap_without_tail_states_ev": 1.423, "relaxation": {"converged": true, "steps": 27, "energy_change_ev": -2.187, "largest_force_left_ev_per_angstrom": 0.042}, "structure_from_the_learned_potential": {"cubic_cell_side_angstrom": 14.175, "positions_angstrom": {"Ga": [[1.028, 8.755, 8.259], [4.039, 2.579, 8.901], [12.854, 4.656, 3.256], [10.06, 0.162, 8.773], [6.024, 9.008, 10.896], [2.028, 13.617, 0.075]], "Ge": [[1.482, 4.714, 0.625], [4.847, 12.594, 2.15], [1.599, 0.615, 10.312], [5.833, 5.809, 8.181], [14.088, 7.054, 11.753], [3.686, 10.472, 2.855]], "Si": [[5.458, 4.431, 2.012], [10.876, 12.915, 1.383], [6.834, 12.632, 8.732], [8.984, 9.537, 13.361], [5.687, 7.798, 0.556], [8.586, 13.205, 0.867], [11.378, 13.773, 5.149], [14.161, 6.362, 5.58]], "Te": [[12.358, 8.941, 11.132], [12.932, 4.758, 11.32], [10.739, 5.19, 12.926], [10.802, 11.323, 5.193], [6.326, 9.0, 6.137], [5.722, 5.405, 13.875], [8.336, 6.348, 7.698], [13.004, 7.228, 3.524], [9.554, 4.148, 8.863], [1.432, 2.641, 8.692], [1.883, 11.361, 8.389], [9.249, 4.957, 2.143], [7.724, 0.5, 9.899], [6.141, 2.009, 2.202], [10.745, 1.104, 12.467], [12.577, 8.925, 7.889], [7.989, 8.562, 1.289], [11.944, 1.595, 9.912], [0.836, 7.201, 0.023], [3.025, 4.481, 2.814], [11.493, 9.311, 13.788], [5.27, 2.374, 6.595], [8.703, 3.955, 11.493], [1.009, 11.196, 14.045], [7.354, 12.494, 2.939], [7.003, 5.625, 3.646], [12.56, 6.134, 7.522], [10.585, 3.97, 4.364], [11.567, 0.655, 2.858], [3.548, 14.149, 3.886], [8.218, 1.494, 0.353], [2.77, 3.403, 12.915], [1.088, 10.716, 2.571], [4.186, 0.444, 10.456], [5.565, 13.313, 6.66], [13.408, 3.44, 1.076], [4.574, 13.405, 13.891], [1.995, 7.79, 5.975], [5.25, 4.45, 10.277], [5.291, 11.537, 10.383], [0.148, 12.584, 10.188], [12.258, 13.149, 13.418], [8.441, 8.193, 11.292], [1.939, 7.212, 10.156], [0.55, 3.868, 5.084], [0.639, 11.747, 5.827], [4.222, 7.924, 2.607], [8.127, 11.886, 12.93], [11.311, 10.691, 2.511], [10.843, 11.9, 9.291], [13.566, 0.052, 6.346], [1.438, 0.684, 2.325], [4.463, 5.007, 6.092], [4.489, 9.163, 13.025], [8.571, 10.859, 8.107], [0.806, 1.391, 12.729], [12.597, 3.012, 6.909], [4.857, 8.237, 8.558], [9.479, 0.766, 6.289], [4.222, 10.701, 5.523]]}}, "structure_relaxed_by_dft": {"cubic_cell_side_angstrom": 14.175, "positions_angstrom": {"Ga": [[0.962, 8.62, 8.276], [4.228, 2.547, 9.176], [12.815, 4.75, 3.244], [10.134, 0.051, 8.865], [6.169, 9.032, 10.711], [1.965, 13.714, 0.18]], "Ge": [[1.59, 4.796, 0.619], [4.783, 12.719, 2.218], [1.747, 0.603, 10.385], [5.905, 5.651, 7.919], [14.066, 7.065, 11.826], [3.618, 10.633, 2.956]], "Si": [[5.572, 4.383, 2.164], [10.798, 12.819, 1.352], [6.661, 12.513, 8.548], [8.856, 9.567, 13.244], [5.481, 7.834, 0.369], [8.504, 13.149, 0.926], [11.606, 13.741, 5.06], [14.094, 6.436, 5.591]], "Te": [[12.409, 9.031, 11.284], [12.945, 4.78, 11.273], [10.855, 4.754, 13.054], [10.659, 11.447, 4.988], [6.219, 9.125, 6.118], [5.686, 5.314, 13.996], [8.441, 6.21, 7.612], [13.29, 7.305, 3.402], [9.495, 4.034, 8.956], [1.677, 2.419, 8.54], [1.925, 11.238, 8.431], [9.26, 5.728, 2.155], [7.602, 0.417, 9.698], [6.43, 2.015, 2.497], [11.037, 1.35, 12.837], [12.598, 8.967, 7.896], [7.683, 8.747, 1.176], [11.839, 1.565, 10.151], [0.96, 7.309, 0.034], [3.119, 4.661, 2.861], [11.287, 9.014, 13.87], [6.194, 2.081, 7.42], [8.472, 4.377, 11.442], [0.957, 11.299, 14.166], [7.264, 12.565, 3.065], [7.062, 5.651, 3.804], [12.447, 6.247, 7.496], [10.451, 3.951, 4.002], [11.667, 0.613, 2.714], [3.657, 0.436, 3.744], [8.193, 1.447, 0.293], [2.881, 3.28, 13.075], [1.004, 10.873, 2.734], [4.287, 0.52, 10.819], [5.269, 13.496, 6.577], [13.47, 3.642, 0.984], [4.542, 13.505, 13.969], [2.041, 7.648, 6.084], [5.27, 4.72, 10.249], [5.197, 11.383, 10.235], [0.396, 12.468, 10.359], [11.849, 12.816, 13.227], [8.605, 8.342, 11.081], [1.775, 6.957, 10.065], [0.365, 3.948, 5.191], [0.819, 11.67, 5.789], [3.973, 8.068, 2.433], [8.039, 11.958, 12.913], [11.396, 10.6, 2.413], [10.547, 11.786, 9.459], [13.8, 0.147, 6.242], [1.324, 0.824, 2.424], [4.619, 4.318, 6.094], [4.315, 8.698, 12.542], [8.485, 10.889, 7.836], [0.803, 1.406, 12.757], [12.187, 2.708, 6.419], [4.96, 8.063, 8.372], [9.774, 0.8, 6.351], [3.932, 10.815, 5.665]]}}, "run_times": ["a learned potential's quench at 0.5 K/ps in LAMMPS, 4 melts to a run, 4 runs (400 atoms): 5,703 to 6,991 s each on 4 vCPUs (AMD EPYC).", "a learned potential's quench of 6 small cells in LAMMPS (80 atoms): 250 s on 4 vCPUs (AMD EPYC).", "r²SCAN-D3 relaxation, 6 runs (78 to 82 atoms): 161 to 599 s each on 16 vCPUs (AMD EPYC, Intel Xeon).", "r²SCAN-D3 single point, 6 runs (78 to 82 atoms): 8 to 19 s each on 16 vCPUs (AMD EPYC, Intel Xeon).", "HSE06 single point, 6 runs (78 to 82 atoms): 34 to 101 s each on 16 vCPUs (AMD EPYC, Intel Xeon)."]}